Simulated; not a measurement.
{"film": "amorphous In–Ga–Zn oxide (In:Ga:Zn = 1:1:4)", "defect": "an oxygen vacancy", "series": "Oxygen vacancies in amorphous In–Ga–Zn oxide (In:Ga:Zn = 1:1:4), from site to site", "method": "Plane-wave PAW DFT in our DFT code, at the one k-point (¼, ¼, ¼) and at the film's own fixed lattice. r²SCAN found the structures, with the middle of a smooth cutoff at 330 eV in the searches and then at 540 eV. HSE06, DD-PBE0 and HISS are single points at those structures, at 510 eV. DD-PBE0 has 1/ε∞ = 0.272 of exact exchange, by the film's calculated ε∞, and HISS is a double range-separated hybrid. An even number of electrons was relaxed without spin, and then tested for a lower magnetic state in r²SCAN, but in the hybrids only at saddles with a narrow gap. \"HSE06, relaxed\" is no single point, but has each structure converged again in HSE06. At each charge DFT relaxed starting structures about the site, and for a full shell that stayed there a learned potential proposed more. The lowest form at the site was taken, which needn't be the lowest in the cell. Where hops were searched, it then settled, step by step, into any lower minimum that it reaches with its electrons kept, either over less than 0.2 eV or, if that minimum is no hop away, by a way no higher than its lowest hop. Values are for the settled form unless they say otherwise. A vacancy lies at that O site of the perfect film which is left over when all O are matched to those by the least movement, so it can move while trapped electrons stay on some of the same metals. An ionised one often settles at another site, and its main level then includes that move. Annealing, which wasn't done, would let an ionised one find lower sites and the glass close up further about it, and so raise its levels. A hop moves an O or H by over 1.5 Å to another site, or changes what an H is bonded to. It keeps any trapped electrons at every minimum and saddle on its way, and in r²SCAN has a barrier back of at least 0.15 eV. Its barrier is r²SCAN's highest saddle over the start, with no zero-point energy or correction for images. Where it has several, those within 0.1 eV of that one were tested too, and some lower ones, as where its prefactor is large. Its rate adds the waiting time over any of them that lengthens the wait by a quarter or more in some method. An untested one may still be the slowest. A rate is along that one way, and counts no time in any minimum but the start. A hop's end may fall further. A single hop may be undone, so these aren't the activation energies of diffusion. Climbing-image nudged elastic bands (NEBs) ran towards the likeliest neighbouring minima. A saddle was sought at each hump, and any that converged was relaxed down both sides, until saddles, or NEBs with no hump, joined the two ends, or a few rounds had run. The lowest hops found are given, with each sort of end in turn. Rates are from harmonic transition-state theory with quantum modes and no thermal expansion, times Skodje and Truhlar's tunnelling factor for a parabolic barrier. A prefactor is one saddle's rate divided by exp(−barrier/kT), so it includes the zero-point energy, which the barrier leaves out. Every method's rate has r²SCAN's prefactor, in which any other mode within 15 cm⁻¹ of zero counts as 15. The modes are the whole cell's, at the lower cutoff. Structures and charges are r²SCAN's. In, Ga and Zn count as bonded to O within 2.65, 2.35 and 2.5 Å, and to H within 2.45, 2.2 and 2.25. A bond to O is broken or made if it passes that by 0.15 Å on both sides. Coordinates are in Å from the O, the vacant site, the H or the middle of two H.", "film's_making": "The film is modelled by 6 cubic, periodic and stoichiometric cells of 156 atoms, with no surface and no hydrogen of their own. A learned potential cooled each from a melt, at 10 K/ps from 1,900 to 700 K, at no pressure. 2 more of this film's cells were dropped for beginning to crystallise. r²SCAN relaxed the cells to zero pressure, though a cube keeps a shear stress of about 1 GPa, and aged them: it put a vacancy (neutral, and +2) or a proton at each O, or a hydride beside each metal atom, relaxed, undid that and relaxed again, and kept any form that was over 0.04 eV lower with no O–O or metal–metal bond. A wider search can still find lower ones. A sputtered or ALD film isn't made so, and its structure may differ.", "known_errors": "At 34 sites r²SCAN's search was repeated with twice the effort and another seed. Of their 50 lowest barriers, 37 stayed within 0.05 eV. The rest moved by a median of 24%, and three several-fold, mostly as the defect began in another form. At the full cutoff and with opposite finite differences, 12 hops' r²SCAN prefactors moved by 0.08 of a decade (root mean square; 20%), but the harmonic approximation itself wasn't tested. Converged again in cells eight times as large, in r²SCAN at the lower cutoff, 61 barriers moved by 0.10 eV (root mean square; 12% of their mean), and most where the defect rearranges the film widely. Nine more had saddles whose filled level lay over r²SCAN's conduction edge or within 0.3 eV of it, and at least four of those ionised. Even with their electrons kept at the defect, the nine fell by 25% on average (17% in HSE06 at those structures), and two by over 75%. At the same structures, 31 r²SCAN barriers differed in VASP by 0.05 eV (root mean square; 6%). Against the RPA at the same structures, 36 barriers of defects with H were on average 12% lower in r²SCAN, and 7 to 8% in HSE06 and DD-PBE0, while HISS's scattered by 12%. For 24 of bare vacancies, the root mean square difference was 5% in HSE06 and DD-PBE0, 10% in r²SCAN and 14% in HISS. ", "lab_check": "We found no measured barrier or rate that is known to be this defect's, so these values are unchecked. Models of films' anneals and transistors' drift that were built on like calculations have missed their tests against measurements.", "cell": {"atoms": "In12 Ga12 Zn48 O84", "side_Å": 12.49, "film's_density_g/cm³": 5.7}, "site": "cell 1, site 103 (Zn4), an O that was chosen at random, apart from its cell's others", "charges": [{"charge": "+2", "start": {"vacant_O_site_in_the_perfect_film,_which_isn't_the_chosen_one": {"its_metals_(and_how_many_O_each_has)": "Zn at 1.96 Å (4 O), Zn at 1.97 Å (4 O), Zn at 2.01 Å (4 O), In at 2.22 Å (6 O)", "Bader_charge_e": -1.27, "electron's_potential_energy_over_the_mean_at_O_eV": 0.22}}, "search": "22 relaxations at neighbouring places, 41 NEBs and 40 saddles", "hops": [{"hop": "the vacancy moves", "saddles_on_the_way": 1, "film's_change": {"furthest_move": "O by 1.53 Å", "move_over_0.5_Å": "1 O", "bonds_broken": "1 In–O, 1 Ga–O and 1 Zn–O", "bonds_made": "2 Zn–O"}, "saddle": {"its_unstable_mode_moves_most": "O", "moving_O's_metals": "In at 2.07 Å (5 O), Zn at 2.10 Å (4 O), In at 2.15 Å (5 O)", "atoms_within_3.5_Å_of_the_moving_O_xyz": "O 0.00 0.00 0.00; In 1.83 0.51 0.82; Zn -0.48 -1.72 -1.10; In -2.02 0.72 0.20; Ga 1.29 0.52 -2.32; O 1.22 -1.37 -2.06; O -2.36 -0.96 -1.11; Zn -0.49 -1.23 2.50; O -1.98 -0.14 2.22; O 0.71 1.34 2.69; O 2.76 0.66 -1.22; O -1.92 2.44 -1.04; O 0.80 2.30 -2.47", "imaginary_wavenumber_cm⁻¹": 106}, "end": {"metals_about_the_emptied_site": "In3Ga"}, "end_over_the_start_eV": {"r²SCAN": 0.17, "HSE06": 0.15, "DD-PBE0": 0.15, "HISS": 0.13, "HSE06, relaxed": 0.15}, "barrier_eV": {"r²SCAN": 0.33, "HSE06": 0.3, "DD-PBE0": 0.3, "HISS": 0.3, "HSE06, relaxed": 0.3}, "barrier's_range_across_methods": {"eV": 0.03, "percent_of_their_mean": 10}, "repeats": [{"method": "Exact exchange with RPA correlation in our DFT code, on r²SCAN's orbitals, with a screening cutoff of 200 eV and at the same k-point and structures. The program warns of so coarse a mesh, but in one InGaZnO₄ cell a 2×2×2 one moved a level and two barriers by under 0.01 eV (about 1% of a barrier).", "barrier_eV": 0.31}], "zero-point_change_eV": -0.01, "rates": {"100 °C": {"prefactor_THz": 6.4, "log10_of_the_rate_per_second": {"r²SCAN": 8.4, "HSE06": 8.7, "DD-PBE0": 8.7, "HISS": 8.8, "HSE06, relaxed": 8.7}, "range_in_decades": 0.4}, "250 °C": {"prefactor_THz": 6.5, "log10_of_the_rate_per_second": {"r²SCAN": 9.7, "HSE06": 9.9, "DD-PBE0": 9.9, "HISS": 9.9, "HSE06, relaxed": 9.9}, "range_in_decades": 0.3}, "400 °C": {"prefactor_THz": 6.5, "log10_of_the_rate_per_second": {"r²SCAN": 10.4, "HSE06": 10.5, "DD-PBE0": 10.5, "HISS": 10.6, "HSE06, relaxed": 10.5}, "range_in_decades": 0.2}}}, {"hop": "the vacancy moves", "saddles_on_the_way": 1, "film's_change": {"furthest_move": "O by 2.31 Å", "move_over_0.5_Å": "5 O and 3 Zn", "bonds_broken": "1 Ga–O and 6 Zn–O", "bonds_made": "1 In–O, 1 Ga–O and 3 Zn–O"}, "saddle": {"its_unstable_mode_moves_most": "O", "moving_O's_metals": "Zn at 1.85 Å (4 O), Zn at 2.03 Å (5 O), In at 2.33 Å (6 O)", "atoms_within_3.5_Å_of_the_moving_O_xyz": "O 0.00 0.00 0.00; Zn -1.67 -0.61 -0.52; Zn 2.01 -0.22 -0.23; In 0.53 1.68 1.53; Ga -0.07 1.99 -1.29; O 1.60 1.95 -0.55; O -1.15 2.35 0.40; Zn 0.02 -2.60 0.93; O 1.67 -2.24 -0.21; O 2.22 0.45 1.83; O 0.01 1.20 -3.03; O -2.00 -2.59 0.13; Zn -0.37 -0.73 -3.24; O -2.16 -1.08 -2.44; O -3.44 0.19 -0.22", "imaginary_wavenumber_cm⁻¹": 150}, "end": {"metals_about_the_emptied_site": "GaZn3"}, "end_over_the_start_eV": {"r²SCAN": -0.5, "HSE06": -0.43, "DD-PBE0": -0.41, "HISS": -0.36, "HSE06, relaxed": -0.43}, "barrier_eV": {"r²SCAN": 0.52, "HSE06": 0.62, "DD-PBE0": 0.65, "HISS": 0.78, "HSE06, relaxed": 0.62}, "barrier's_range_across_methods": {"eV": 0.26, "percent_of_their_mean": 41}, "zero-point_change_eV": -0.05, "rates": {"100 °C": {"prefactor_THz": 54.0, "log10_of_the_rate_per_second": {"r²SCAN": 6.7, "HSE06": 5.4, "DD-PBE0": 5.0, "HISS": 3.2, "HSE06, relaxed": 5.3}, "range_in_decades": 3.6}, "250 °C": {"prefactor_THz": 46.0, "log10_of_the_rate_per_second": {"r²SCAN": 8.7, "HSE06": 7.7, "DD-PBE0": 7.4, "HISS": 6.1, "HSE06, relaxed": 7.7}, "range_in_decades": 2.5}, "400 °C": {"prefactor_THz": 43.0, "log10_of_the_rate_per_second": {"r²SCAN": 9.8, "HSE06": 9.0, "DD-PBE0": 8.8, "HISS": 7.8, "HSE06, relaxed": 9.0}, "range_in_decades": 2.0}}}, {"hop": "the vacancy moves", "saddles_on_the_way": 2, "at_the_highest": "a rearrangement on the way", "film's_change": {"furthest_move": "O by 2.96 Å", "move_over_0.5_Å": "4 O, 1 Zn and 1 Ga", "bonds_broken": "1 Ga–O and 4 Zn–O", "bonds_made": "1 In–O, 1 Ga–O and 3 Zn–O"}, "saddle": {"its_unstable_mode_moves_most": "O", "moving_O's_metals": "Zn at 1.93 Å (3 O), Zn at 2.02 Å (4 O), Zn at 2.23 Å (5 O), In at 2.49 Å (6 O)", "atoms_within_3.5_Å_of_the_moving_O_xyz": "O 0.00 0.00 0.00; Zn -1.89 -0.09 -0.36; Zn 0.62 1.72 0.88; Zn 1.92 -1.02 -0.52; In 0.30 1.54 -1.93; Ga 0.04 -0.63 2.49; O -0.88 2.51 -0.09; O 0.51 -2.52 -1.11; Ga -0.67 -2.72 0.27; O 1.96 0.23 -2.03; O 0.27 -2.25 1.81; O 0.50 1.10 2.70; O -2.26 -1.95 -0.23; O 3.19 -0.34 0.90", "imaginary_wavenumber_cm⁻¹": 150}, "end": {"metals_about_the_emptied_site": "GaZn2"}, "end_over_the_start_eV": {"r²SCAN": -0.62, "HSE06": -0.62, "DD-PBE0": -0.63, "HISS": -0.65, "HSE06, relaxed": -0.63}, "barrier_eV": {"r²SCAN": 0.52, "HSE06": 0.58, "DD-PBE0": 0.58, "HISS": 0.64, "HSE06, relaxed": 0.58}, "barrier's_range_across_methods": {"eV": 0.12, "percent_of_their_mean": 21}, "zero-point_change_eV": -0.03, "other_saddles_that_slow_it": [{"over_r²SCAN's_highest_eV": {"r²SCAN": -0.14, "HSE06": -0.21, "DD-PBE0": -0.22, "HISS": -0.25}, "imaginary_wavenumber_cm⁻¹": 139, "zero-point_change_eV": -0.01, "prefactor_THz": {"100 °C": 3.5, "250 °C": 3.4, "400 °C": 3.4}}], "rates": {"100 °C": {"prefactor_THz": 24.0, "log10_of_the_rate_per_second": {"r²SCAN": 6.3, "HSE06": 5.6, "DD-PBE0": 5.5, "HISS": 4.7, "HSE06, relaxed": 5.5}, "range_in_decades": 1.6}, "250 °C": {"prefactor_THz": 22.0, "log10_of_the_rate_per_second": {"r²SCAN": 8.2, "HSE06": 7.8, "DD-PBE0": 7.7, "HISS": 7.1, "HSE06, relaxed": 7.7}, "range_in_decades": 1.1}, "400 °C": {"prefactor_THz": 22.0, "log10_of_the_rate_per_second": {"r²SCAN": 9.2, "HSE06": 9.0, "DD-PBE0": 8.9, "HISS": 8.5, "HSE06, relaxed": 8.9}, "range_in_decades": 0.7}}, "notes": ["Its rates count the other saddle given too, while the barrier and the prefactor beside them are those of r²SCAN's highest alone. A height over it is from single points at both saddles, as the search left them, with spin tested only at a narrow gap. Relaxed HSE06 takes HSE06's."]}]}, {"charge": "0", "start": {"vacant_O_site_in_the_perfect_film": {"its_metals_(and_how_many_O_each_has)": "Zn at 1.99 Å (4 O), Zn at 2.03 Å (5 O), Zn at 2.04 Å (4 O), Zn at 2.09 Å (4 O)", "Bader_charge_e": -1.3, "electron's_potential_energy_over_the_mean_at_O_eV": -0.02}, "trapped_electrons": {"of_the_highest_filled_level": "Zn with 3 O has 14% (and gains 0.46 e), Zn with 3 O has 11% (and gains 0.33 e), Zn with 3 O has 9% (and gains 0.26 e), Zn with 4 O has 7% (and gains 0.18 e)", "closest_of_those_metals": "Zn–Zn at 2.57 Å, against 2.75 in the perfect film"}}, "search": "15 relaxations at neighbouring places, 11 NEBs and 10 saddles", "ionising": "It can give electrons to the conduction band. In r²SCAN the lowest such way found has its top 0.39 eV over the start. That is only an upper bound, and has no rate, since the band lies well over its true edge at this k-point. That way is lower than any hop that was found at this charge, so in r²SCAN it would probably ionise first.", "hops": [{"hop": "the vacancy moves", "saddles_on_the_way": 1, "film's_change": {"furthest_move": "O by 3.09 Å", "move_over_0.5_Å": "3 O", "bonds_broken": "3 In–O and 1 Zn–O", "bonds_made": "1 In–O, 1 Ga–O and 4 Zn–O"}, "saddle": {"its_unstable_mode_moves_most": "O", "moving_O's_metals": "Zn at 1.90 Å (4 O), In at 2.01 Å (4 O), Zn at 2.39 Å (5 O)", "atoms_within_3.5_Å_of_the_moving_O_xyz": "O 0.00 0.00 0.00; Zn -0.82 1.48 -0.86; In 0.42 -0.64 1.86; Zn 1.27 -1.86 -0.80; O -0.71 -2.41 -1.45; O 0.86 -2.58 1.04; O -1.59 0.65 -2.46; Ga -1.39 -1.15 -2.67; In -3.21 0.17 0.54; O 1.83 0.73 2.62; O -2.45 2.15 0.38; Zn 2.15 1.99 -1.53; O 0.34 2.89 -1.61; Zn -1.73 -3.02 0.03", "imaginary_wavenumber_cm⁻¹": 148}, "end": {"trapped_electrons": {"of_the_highest_filled_level": "In with 4 O has 22% (and gains 0.68 e), In with 4 O has 10% (and gains 0.32 e)", "closest_of_those_metals": "In–In at 3.30 Å, against 3.67 in the perfect film"}, "metals_about_the_emptied_site": "In2Zn"}, "end_over_the_start_eV": {"r²SCAN": -0.51, "HSE06": -0.48, "DD-PBE0": -0.45, "HISS": -0.33, "HSE06, relaxed": -0.47}, "barrier_eV": {"r²SCAN": 1.27, "HSE06": 1.48, "DD-PBE0": 1.59, "HISS": 1.88, "HSE06, relaxed": 1.46}, "barrier's_range_across_methods": {"eV": 0.61, "percent_of_their_mean": 39}, "zero-point_change_eV": -0.07, "rates": {"100 °C": {"prefactor_THz": 800.0, "log10_of_the_rate_per_second": {"DD-PBE0": -6.5, "HISS": -10.4, "HSE06, relaxed": -4.8}, "range_in_decades": 5.7}, "250 °C": {"prefactor_THz": 650.0, "log10_of_the_rate_per_second": {"DD-PBE0": -0.5, "HISS": -3.3, "HSE06, relaxed": 0.8}, "range_in_decades": 4.0}, "400 °C": {"prefactor_THz": 600.0, "log10_of_the_rate_per_second": {"DD-PBE0": 2.9, "HISS": 0.7, "HSE06, relaxed": 3.9}, "range_in_decades": 3.1}}, "notes": ["At the saddle, in r²SCAN and HSE06, the highest filled level lies over the conduction edge or within 0.3 eV of it, so in a larger cell the band may take its electrons."]}]}], "note_on_the_runs": "A run of rough relaxations has up to four, with the time of all and the steps of the longest.", "run_times": ["rough r²SCAN relaxations of a search, in our DFT code, 12 runs (155 atoms): 123 to 380 s each on 8 vCPUs (AMD EPYC, Intel Xeon).", "rough r²SCAN bands, with their saddles and descents, in our DFT code, 52 runs (155 atoms): 92 to 1,183 s each on 8 vCPUs (AMD EPYC, Intel Xeon).", "r²SCAN saddle search and single point, in our DFT code, 4 runs (155 atoms): 197 to 334 s each on 8 vCPUs (AMD EPYC, Intel Xeon).", "single points in HSE06, DD-PBE0, HISS, with the search for lower states, in our DFT code, 7 runs (155 atoms): 36 to 96 s each on one H200.", "HSE06 saddle search and single point, in our DFT code, 3 runs (155 atoms): 24 to 27 s each on one H200.", "r²SCAN relaxation and single point, in our DFT code, 5 runs (155 atoms): 198 to 230 s each on 8 vCPUs (AMD EPYC).", "HSE06 relaxation and single point, in our DFT code, 4 runs (155 atoms): 19 to 31 s each on one H200.", "the whole cell's rough r²SCAN force constants, by finite differences, in our DFT code, 5 runs (155 atoms): 148 to 169 s each on one H200.", "single points in HSE06, DD-PBE0, HISS, with the search for lower states, in our DFT code (155 atoms): 41 s on one H100.", "HSE06 saddle search and single point, in our DFT code (155 atoms): 36 s on one H100.", "the whole cell's rough r²SCAN force constants, by finite differences, in our DFT code, 2 runs (155 atoms): 153 to 176 s each on one H100.", "single point with r²SCAN, then the RPA, in our DFT code, 3 runs (155 atoms): 72 to 75 s each on one H200.", "single points in r²SCAN, HSE06, DD-PBE0, HISS, with the search for lower states, in our DFT code, 2 runs (155 atoms): 43 to 68 s each on one H100."]}